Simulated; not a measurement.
{"formula": "Ac2Ti2O5S2", "space_group": "I4/mmm", "property": "band gap", "method": {"name": "HSE06, without phonons or spin–orbit coupling, but for the values that name the coupling", "program": "dft", "known_error": "In our tests on 25 oxides of early transition metals to which it gave 2 to 4 eV, HSE06 missed the measured gap, mostly an edge of absorption, by 0.4 eV on average, and was usually too wide."}, "notes": ["The change that spin–orbit coupling makes to the gap is from HSE06 made self-consistent with it.", "Coordinates of k are in the reciprocal axes of the conventional cell."], "values": {"band_gap_eV": 2.01, "gap_type": "direct", "valence_top_at": "zone-boundary point k = (0, 0, 1)", "conduction_bottom_at": "zone-boundary point k = (0, 0, 1)", "least_direct_gap_eV": 2.01, "band_gap_with_spin_orbit_eV": 1.81, "least_direct_gap_with_spin_orbit_eV": 1.81}, "structure": {"cell": {"a": 3.971, "c": 23.92}, "sites": [["Ac", "4e", 0, 0, 0.3368], ["Ti", "4e", 0, 0, 0.0747], ["O", "2a", 0, 0, 0], ["O", "8g", 0, 0.5, 0.0914], ["S", "4e", 0, 0, 0.2009]], "relaxed_in": "r²SCAN", "starting_structure": "a guess, made by putting other elements into another crystal's structure, and relaxing or resizing it with learned potentials"}, "ground_state": {"method": "r²SCAN", "program": "dft", "energy_above_hull_meV_per_atom": 65, "band_gap_eV": 1.2, "band_gap_with_spin_orbit_eV": 1.02, "magnetic_order": "none"}, "notes_on_the_results": {"notes": ["The conduction bands are as low at Γ, to within 0.01 eV."]}, "run_times": {"this_property": ["HSE06 single point with band energies (11 atoms, 147 k-points, bands at 3 k-points): 36 s on 32 vCPUs (Intel Xeon).", "HSE06 single point with band energies (11 atoms, 25 k-points, bands at 1 k-point): 21 s on 16 vCPUs (Intel Xeon).", "HSE06+SOC single point with band energies (11 atoms, 25 k-points, bands at 1 k-point): 4.0 min on 32 vCPUs (Intel Xeon).", "Together these used 2.5 vCPU-hours."]}}